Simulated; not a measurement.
{"interface": "coincidence interface of Si-terminated NiSi2(111) with Ti-terminated TiN(111)", "series": ["Clean interfaces of Si-terminated NiSi2(111) with liners and caps", "Clean interfaces of conductors with Ti-terminated TiN(111)"], "method": "Plane-wave PAW r²SCAN in our DFT code, at 0 K, with a smooth cutoff centred on 510 eV. The cell is a superlattice of 189 atoms and 88 Å², with no vacuum. The wire, NiSi2, has its own lattice, and its partner is strained to fit. The atoms and the period were relaxed with 3×3 k-points in the plane and 0.25 eV of Gaussian smearing. The works are from single points with 4×4 k-points and 0.2 eV, extrapolated to no smearing, each with a search for lower electronic states, magnetic ones included. The superlattice's k-points are staggered along z on purpose, for which our DFT code can warn of an asymmetric mesh. A parted cell has 13 Å of vacuum and a dipole correction, and was shaken and relaxed, with the atoms at the superlattice's second interface held. No reconstruction of a bare face was searched for. r²SCAN+rVV10, PBEsol and RPBE are single points on those structures, scaled to their own volumes of NiSi2.", "search": "The learned potentials PET-MAD-XS and PET-MAD proposed forms of a slab, in three independent searches. They made 76 relaxations and 160 short anneals, over translations of one crystal and over the number of NiSi2 formula units at the interface. DFT's low forms then had 8 anneals of 20 ps on another learned potential. The orientation and the partner's termination were chosen, and not searched. The interface was kept sharp, so mixing and reaction weren't tried. The wire's termination was chosen too, and it kept its formula, though a real interface may be richer in one of its elements. r²SCAN relaxed 9 of the forms. The lowest (on the finer mesh, where several were close), or a more symmetric one within 0.03 eV of it, was closed into the superlattice, whose second interface is as cut. That was relaxed again when shaken. Nothing there was over 0.05 eV lower.", "known_errors": "On the same structures of nine interfaces with small repeats and no magnetic metal, two of them with compound wires, VASP's r²SCAN (with rVV10 for one), on other k-points, gave works of separation within 0.05 J/m², and within 1.4%, of our DFT code's. In 12 interfaces with elemental wires that were drawn at random, and in five on SiO2, further anneals of twice the length, from another seed, found no form over 0.05 eV lower. No conductor's thickness was tested. A real liner is often amorphous, off its formula, oxidised or mixed with the wire, and a small cell has no widely spaced misfit dislocations.", "lab_check": "This sort missed its lab check, of works of adhesion. Differences between pairs were off by 1.35 J/m², or 143% of their measured size. Ours was the weakest of the one to three interfaces that we calculated for a pair. Those are at 0 K, and their bare faces can be far more reactive than real ones, while most measurements were made hot.", "doubts": ["Some of these results are doubtful; see the notes after them."], "works": {"about": "The work of adhesion parts the two materials, and leaves a perfect face of NiSi2, for which any atoms come from or go to its bulk. Where the interface had moved the partner's atoms far, its face was also relaxed as cut, and the lower one counts. The work of separation leaves each face with the atoms that it had at the interface, in the nearest minimum, which needn't be their lowest. The last work parts the wire itself, and leaves its 21 nearest atoms in the cell on the partner, in the nearest minimum.", "work_of_adhesion_J_m2": {"r²SCAN": 3.46, "r²SCAN+rVV10": 3.93, "PBEsol": 3.65, "RPBE": 2.96}, "work_of_separation_J_m2": {"r²SCAN": 3.46, "r²SCAN+rVV10": 3.93, "PBEsol": 3.65, "RPBE": 2.96}, "work_of_parting_within_the_wire_J_m2": {"r²SCAN": 2.17, "r²SCAN+rVV10": 2.63, "PBEsol": 2.31, "RPBE": 1.61}, "weaker_cut_by_the_works_of_separation_and_of_parting": {"within the wire": ["r²SCAN", "r²SCAN+rVV10", "PBEsol", "RPBE"]}}, "r²SCAN": {"surface_cells_of_wire_and_partner": [7, 12], "angle_between_their_shortest_lattice_vectors_deg": 10.9, "wire_strain_percent": 0, "partner_principal_strains_percent": [-2.8, -2.8], "wire_thickness_A": 16.0, "partner_thickness_A": 9.5, "wire_atoms_in_a_full_layer": 21, "wire_atoms_added_at_the_interface": 0, "wires_outer_layers": [{"atoms": 21, "spacing_from_the_partners_first_layer_A": 2.79}], "pairs_across_the_interface": {"Ni-N": {"shortest_A": 3.99}, "Ni-Ti": {"shortest_A": 2.99, "within_3.41_A": {"pairs_per_nm2": 13.7, "mean_A": 3.09}}, "Si-N": {"shortest_A": 3.36}, "Si-Ti": {"shortest_A": 2.43, "within_3.25_A": {"pairs_per_nm2": 27.3, "mean_A": 2.75}}}, "a_layer_of_the_wire": "It has 3 planes, over which its values are means. The outermost plane is 2.09 Å from the partner's first layer.", "layers": {"the wire's first layer": {"Ni": {"atoms": 7, "bader_charge_e": -0.92, "range_of_heights_A": 0.39}, "Si": {"atoms": 14, "bader_charge_e": 0.06, "range_of_heights_A": 1.69}}, "the partner's first layer": {"Ti": {"atoms": 12, "bader_charge_e": 1.38, "range_of_heights_A": 0.2}}, "the wire's middle": {"Ni": {"atoms": 7, "bader_charge_e": -0.99}, "Si": {"atoms": 14, "bader_charge_e": 0.5}}, "the partner's middle": {"N": {"atoms": 12, "bader_charge_e": -1.79}, "Ti": {"atoms": 24, "bader_charge_e": 1.81}}}, "work_functions_of_the_bare_faces_eV": {"wire": 4.64, "partner, as strained": 4.57}, "sum_of_the_sizes_of_the_atoms_moments_muB": {"joined": 0.0, "parted between the materials": 11.3, "parted within the wire": 0.0}, "with_more_or_fewer_of_the_wires_atoms": {"about": "These are on the relaxations' mesh, with atoms taken from or given to bulk NiSi2. The search's slabs have only about 8 Å of the wire, with a free face, and could slide and rebuild.", "lowest_slab_found_by_atoms_added_eV": {"-6": 2.23, "-3": 1.77, "0": 0.0, "+3": 0.96, "+6": 1.62, "+9": 2.06, "+15": 1.71}}}, "structure": {"about": "The superlattice's repeat, relaxed in r²SCAN, in Å. The interface is at z = 12.74, with the wire below it, and x is the wire's [-101].", "cell": [[9.52, 3.298, 0.0], [-7.616, 6.596, 0.0], [0.0, 0.0, 25.485]], "atoms": ["Si 3.160 1.160 0.648", "Si -0.653 1.154 0.755", "Si -2.545 4.458 0.755", "Si 5.060 4.465 0.755", "Si 3.154 7.753 0.907", "Si 1.256 4.464 0.907", "Si -0.643 7.753 0.907", "Ni -6.356 6.701 1.555", "Ni -2.593 6.638 1.555", "Ni 3.196 3.332 1.555", "Ni 6.959 3.394 1.600", "Ni 5.098 6.647 1.600", "Ni -0.674 3.334 1.600", "Ni 1.256 6.656 1.706", "Si -4.477 5.560 2.357", "Si 1.268 2.276 2.357", "Si 5.072 2.240 2.357", "Si 1.258 8.881 2.368", "Si -0.672 5.547 2.368", "Si 3.180 5.542 2.368", "Si -2.553 2.259 2.418", "Si -6.362 6.689 3.899", "Si -2.581 6.639 3.899", "Si 3.189 3.343 3.899", "Si 5.077 6.652 3.931", "Si -0.659 3.349 3.931", "Si 6.965 3.372 3.931", "Si 1.256 6.656 3.979", "Ni -4.497 5.551 4.689", "Ni 1.271 2.298 4.689", "Ni 5.089 2.227 4.689", "Ni 3.172 5.545 4.690", "Ni 1.259 8.872 4.690", "Ni -0.665 5.552 4.690", "Ni -2.553 2.259 4.766", "Si -0.614 1.167 5.475", "Si -2.575 4.484 5.475", "Si 5.052 4.425 5.475", "Si 3.160 1.160 5.481", "Si 3.141 7.746 5.501", "Si 1.256 4.479 5.501", "Si -0.631 7.745 5.501", "Si -0.656 5.574 7.037", "Si 3.149 5.542 7.037", "Si 1.274 8.854 7.037", "Si -4.487 5.578 7.043", "Si 1.288 2.275 7.043", "Si 5.061 2.223 7.043", "Si -2.553 2.259 7.072", "Ni 3.160 1.160 7.767", "Ni 5.019 4.421 7.770", "Ni -0.595 1.140 7.770", "Ni -2.562 4.515 7.770", "Ni 3.126 7.744 7.830", "Ni 1.262 4.493 7.830", "Ni -0.621 7.733 7.830", "Si 5.069 6.655 8.485", "Si -0.653 3.354 8.485", "Si 6.966 3.365 8.485", "Si 1.256 6.656 8.698", "Si -6.267 6.671 8.735", "Si -2.611 6.730 8.735", "Si 3.125 3.271 8.735", "Si -0.598 1.131 10.085", "Si -2.552 4.516 10.085", "Si 5.013 4.429 10.085", "Si 1.252 4.471 10.186", "Si -0.635 7.753 10.186", "Si 3.150 7.746 10.186", "Ni 6.998 3.415 10.713", "Ni 5.097 6.601 10.713", "Ni -0.713 3.357 10.713", "Ni 1.256 6.656 11.081", "Ni -6.358 6.558 11.105", "Ni -2.469 6.707 11.105", "Ni 3.073 3.406 11.105", "Si -2.553 2.259 11.646", "Si -0.633 5.456 11.679", "Si 3.239 5.621 11.679", "Si 1.160 8.892 11.679", "Si -4.272 5.282 11.691", "Si 0.925 2.237 11.691", "Si 5.209 2.556 11.691", "Si 3.160 1.160 11.778", "Ti -0.933 2.856 13.697", "Ti 6.674 3.856 13.697", "Ti -3.879 3.364 13.697", "Ti 0.972 5.042 13.729", "Ti -0.001 7.709 13.729", "Ti 2.795 7.218 13.729", "Ti -1.947 5.572 13.825", "Ti 3.796 4.425 13.825", "Ti 0.014 0.079 13.825", "Ti -4.808 6.142 13.896", "Ti 4.733 1.662 13.896", "Ti 1.938 2.272 13.896", "N 5.399 4.996 14.897", "N -1.282 1.182 14.897", "N -2.254 3.899 14.897", "N 0.621 3.388 14.954", "N 6.358 2.244 14.954", "N -5.117 4.443 14.954", "N -0.322 6.087 14.961", "N 2.537 5.575 14.961", "N 1.551 8.307 14.961", "N -3.205 6.626 15.025", "N 3.513 2.809 15.025", "N 1.555 0.641 15.025", "Ti -2.553 2.259 16.127", "Ti -0.646 4.449 16.165", "Ti 4.118 6.113 16.165", "Ti 7.911 2.811 16.165", "Ti -3.504 4.981 16.186", "Ti 0.281 1.723 16.186", "Ti 5.086 3.372 16.186", "Ti 1.256 6.656 16.191", "Ti -1.588 7.197 16.197", "Ti 2.209 3.923 16.197", "Ti -6.375 5.551 16.197", "Ti 3.160 1.160 16.223", "N 1.874 2.278 17.452", "N 4.770 1.715 17.452", "N -4.781 6.084 17.452", "N 6.660 3.919 17.454", "N -3.818 3.345 17.454", "N -0.980 2.812 17.454", "N -1.903 5.537 17.455", "N 3.804 4.481 17.455", "N -0.039 0.058 17.455", "N 0.940 5.017 17.464", "N -0.006 7.749 17.464", "N 2.833 7.202 17.464", "Ti 1.554 0.607 18.687", "Ti -3.175 6.642 18.687", "Ti 3.483 2.827 18.687", "Ti 0.606 3.385 18.734", "Ti 6.363 2.259 18.734", "Ti -5.106 4.432 18.734", "Ti -2.233 3.906 18.739", "Ti 5.382 5.011 18.739", "Ti -1.287 1.159 18.739", "Ti -0.321 6.106 18.767", "Ti 2.520 5.566 18.767", "Ti 1.567 8.297 18.767", "N 3.160 1.160 19.832", "N 5.089 3.350 19.925", "N -3.524 4.990 19.925", "N 0.298 1.735 19.925", "N 2.236 3.923 19.963", "N -1.602 7.174 19.963", "N -6.387 5.575 19.963", "N -2.553 2.259 19.969", "N -0.642 4.450 19.999", "N 4.115 6.116 19.999", "N 7.909 2.808 19.999", "N 1.256 6.656 20.042", "Ti -4.779 6.147 20.968", "Ti 1.928 2.243 20.968", "Ti 4.713 1.685 20.968", "Ti -1.936 5.493 21.111", "Ti 3.859 4.474 21.111", "Ti -0.060 0.109 21.111", "Ti 0.981 4.978 21.207", "Ti -0.061 7.733 21.207", "Ti 2.846 7.258 21.207", "Ti -0.968 2.774 21.222", "Ti 6.621 3.927 21.222", "Ti -3.791 3.374 21.222", "Si 1.291 8.690 23.225", "Si -0.523 5.670 23.225", "Si 2.999 5.609 23.225", "Si -4.460 5.403 23.240", "Si 1.123 2.339 23.240", "Si 5.199 2.334 23.240", "Si -2.553 2.259 23.274", "Ni 3.160 1.160 23.700", "Ni 5.044 4.515 23.899", "Ni -0.689 1.115 23.899", "Ni -2.493 4.446 23.899", "Ni -0.617 7.777 24.158", "Ni 3.162 7.718 24.158", "Ni 1.221 4.475 24.158", "Si -6.358 6.672 24.654", "Si -2.567 6.651 24.654", "Si 3.171 3.349 24.654", "Si 6.956 3.378 24.746", "Si 5.086 6.657 24.746", "Si -0.659 3.339 24.746", "Si 1.256 6.656 24.872"]}, "notes_on_the_results": {"doubts": ["For the parted cell our DFT code warned of unconfirmed_state (in PBEsol and RPBE)."]}, "run_times": ["search for the interface's forms with the learned potentials PET-MAD-XS and PET-MAD, 3 runs (147 atoms): 667 to 1,236 s each on 16 vCPUs (AMD EPYC, Intel Xeon).", "r²SCAN relaxation of a bulk crystal, in our DFT code, 2 runs (8 to 12 atoms): 11 to 14 s each on 8 vCPUs (AMD EPYC).", "r²SCAN relaxation, in our DFT code, 17 runs (141 to 189 atoms): 12 to 32 s each on one H200.", "anneals by molecular dynamics, and relaxations with a learned potential, and not DFT, 2 runs (147 to 150 atoms): 447 to 512 s each on one shared H100.", "search for the second interface's translation with the learned potential PET-MAD (189 atoms): 84 s on 8 vCPUs (AMD EPYC).", "r²SCAN single point, in our DFT code, 6 runs (189 atoms): 62 to 225 s each on one H200.", "r²SCAN+rVV10 relaxation of a bulk crystal, in our DFT code (12 atoms): 24 s on 8 vCPUs (AMD EPYC).", "r²SCAN+rVV10 single point, in our DFT code, 3 runs (189 atoms): 61 to 135 s each on one H200.", "PBEsol relaxation of a bulk crystal, in our DFT code (12 atoms): 16 s on 8 vCPUs (AMD EPYC).", "PBEsol single point, in our DFT code, 4 runs (189 atoms): 29 to 77 s each on one H200.", "RPBE relaxation of a bulk crystal, in our DFT code (12 atoms): 15 s on 8 vCPUs (AMD EPYC).", "RPBE single point, in our DFT code, 4 runs (189 atoms): 28 to 83 s each on one H200.", "r²SCAN+rVV10 single point, in our DFT code (189 atoms): 132 s on one H100."]}